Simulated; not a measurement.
{"formula": "ZrH2Po", "space_group": "R3m", "property": "band gap", "method": {"name": "HSE06, without phonons or spin–orbit coupling, but for the values that name the coupling", "program": "dft", "known_error": "In our tests on 27 semiconductors to which it gave under 1 eV, HSE06 missed the measured gap by 0.2 eV on average."}, "notes": ["HSE06's band edges were sought on its k-mesh, at points where the ground state's bands lie at or near their edges, and where its own levels pointed to a narrower gap. So a place that symmetry doesn't fix is usually taken from those bands, and is only rough.", "The change that spin–orbit coupling makes to the gap is from HSE06 made self-consistent with it.", "The gap with the coupling is the one to compare with measurement.", "In our tests on 16 gaps under 4 eV, HSE06 with the coupling was 0.2 eV narrower than measured on average, and it can be 1 eV narrower in an ionic crystal.", "Coordinates of k are in the reciprocal axes of the conventional cell.", "The remaining notes are on the crystal's structure and ground state.", "Nearly all the compounds of Po from which the hull is built are copies of like elements' compounds, so a missing competing phase is likelier than usual.", "The ground state's two gaps alone don't show whether spin–orbit coupling has inverted the bands."], "caution": "Some of these results are doubtful; see the notes after them.", "values": {"band_gap_eV": 0.44, "gap_type": "indirect", "valence_top_at": "near k = (0.07, 0, 1.38)", "conduction_bottom_at": "near k = (0.13, 0.12, 1.5)", "least_direct_gap_eV": 1.03, "least_direct_gap_at": "near k = (0.07, 0, 0.38)", "band_gap_with_spin_orbit_eV": 0.18, "least_direct_gap_with_spin_orbit_eV": 0.58}, "structure": {"cell": {"a": 3.648, "c": 15.74}, "sites": [["Zr", "3a", 0, 0, 0], ["H", "3a", 0, 0, 0.3201], ["H", "3a", 0, 0, 0.6234], ["Po", "3a", 0, 0, 0.8006]], "relaxed_in": "r²SCAN", "starting_structure": "a guess, made by putting other elements into another crystal's structure, with its cell estimated from like compounds, by learned potentials and a fit to DFT's volumes"}, "ground_state": {"method": "r²SCAN", "program": "dft", "energy_above_hull_meV_per_atom": 6, "band_gap_eV": 0.27, "band_gap_with_spin_orbit_eV": 0.06, "magnetic_order": "none"}, "notes_on_the_results": {"notes": ["In so narrow a gap the coupling may have inverted the bands, which this calculation doesn't check."]}, "run_times": {"this_property": ["HSE06 single point with band energies (4 atoms, 256 k-points, bands at 4 k-points): 30 s on 16 vCPUs (Intel Xeon).", "HSE06+SOC single point with band energies, 5 runs (4 atoms, 256 k-points): from 72 s (bands at 3 k-points) to 4.4 min (bands at 8 k-points) on 16 vCPUs, summing to 11 min.", "Together these used 3.2 vCPU-hours."]}}